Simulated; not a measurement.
{"title": "A surface atom desorbs with its end groups (the surface: bare monoclinic ZrO₂(-111); the earlier steps: 4 × HBr on one Zr; what leaves with it: Br₄; the atom: Zr)", "sort": "a surface atom desorbs with its end groups", "series": [{"series": "A surface atom desorbs with its end groups (the earlier steps: 4 × HBr on one cation; what leaves with it: Br₄)", "what_changes": "the surface and its site", "here": "bare monoclinic ZrO₂(-111); Zr"}, {"series": "A surface atom desorbs with its end groups (the surface: bare monoclinic ZrO₂(-111); the earlier steps: 4 × HX on one Zr; what leaves with it: X₄; the atom: Zr)", "what_changes": "the halogen X", "here": "Br"}], "method": "The structures were to be converged with r²SCAN+rVV10 on a slab, in the DFT code, after any search for them with a learned potential.", "no_result": "The step wasn't searched, since the product of the earlier step *ZrBr + *O + HBr(g) → *ZrBr–Br + *O–H rearranged as it relaxed. ", "run_times": ["search for the lowest product with the learned potential PET-MAD and D3(BJ), 3 runs (110 to 112 atoms): 474 to 498 s each on 16 vCPUs (AMD EPYC).", "r²SCAN+rVV10 relaxation, with the learned potential PET-MAD choosing the steps, 6 runs (108 to 112 atoms): 46 to 103 s each on 16 vCPUs (AMD EPYC, AMD EPYC 9755).", "r²SCAN+rVV10 single point, with a search for lower electronic states, 6 runs (108 to 112 atoms): 80 to 291 s each on 16 vCPUs (AMD EPYC, Intel Xeon).", "r²SCAN+rVV10 relaxation of a molecule in the DFT code, with the learned potential PET-MAD choosing the steps (2 atoms): 13 s on 8 vCPUs (AMD EPYC).", "r²SCAN+rVV10 single point of a molecule in the DFT code, with a search for lower electronic states (2 atoms): 16 s on 8 vCPUs (AMD EPYC)."]}